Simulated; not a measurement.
{"material": "Pm-3m Ni₃Ge(110) on F-43m ZnSe(110)", "family": "metals on semiconductors and insulators", "design": {"substrate": "ZnSe", "film": "Ni3Ge", "fit": 1}, "method": "One abrupt interface between two stoichiometric slabs in vacuum, at 0 K, with the film strained to the substrate. Indices are on the axes of each space group's standard setting. Each crystal was relaxed beforehand in r²SCAN+rVV10 in VASP. The learned potential PET-MAD ranked its faces and endings, and with D3 chose the arrangement, and but for magnetic metals and some other magnets set the film's thinning and inner displacements and each slab's far face, which DFT holds as they are. r²SCAN+rVV10 in our DFT code (PAW, 480 eV, dipole correction) relaxed up to 6 Å on each side of the interface, and the same atoms of each slab alone, for up to three pairs of endings. The values are those of the pair with the highest work of separation less the cost of its two cuts, which is the potential's less what the bare slabs gain in DFT. Band edges are those of the unstrained bulk crystals in HSE06, plus any spin–orbit shift from r²SCAN in VASP, lined up by the atoms' potentials in each slab's middle, and followed to the interface along any field there.", "check_against_measurements": {"summary": "The barriers were compared with published measurements on 249 pairs, whatever face was measured and with a pair's two barriers related by its measured gap, and were 0.45 eV off for electrons and 0.53 for holes (root mean square), with the largest misses on wide gaps. Their differences between two substrates under one metal beat predicting none, though for electrons only narrowly without the gaps of over 5 eV, but those between two metals on one substrate didn't: they were 0.44 eV off against 0.38, though 70% of those measured at 0.2 eV or more had the right sign. The works were compared with those of 62 pairs, mostly from liquid drops on ceramics or glass and then raised by 28% (the median by which the solid metals' calculated surface energies exceed their liquids' measured surface tensions), and were 0.76 J/m² too high on average, most of all on nitrides, SiC and diamond, and their differences were worse than predicting none (1.04 against 0.54 J/m²). The dipole is unchecked. Where two metals' barriers were calculated to differ by 0.65 eV or more, the measured difference was typically a third of that, so a ranking of metals is the calculation's, and may not hold in real contacts. The 25 electron barriers that were calculated at 0.6 eV or less, with 1.5 eV or more for holes, were 0.5 eV too low on average. About a fifth of the library was added after this comparison: most of its magnets, ordered alloys and semimetals, every crystal of over 24 atoms, and those with Pr, Nd or a noble gas. Eleven electron barriers with those metals, seven of them Cr's, were then 0.77 eV off, or 0.43 without Cr on BN, which was 2.2 eV too low. Three more were stopped unfinished.", "properties": {"electron barrier": {"bar": "missed, with an error in a change of substrate of 0.63 eV, against a bar of 0.40 and 1.31 for predicting no change", "least_change_taken_as_resolved": "0.65 eV"}, "hole barrier": {"bar": "missed, with an error in a change of substrate of 0.80 eV, against a bar of 0.40 and 1.71 for predicting no change", "least_change_taken_as_resolved": "0.8 eV"}}, "failed": {"a barrier's change between two metals on one substrate": "an error of 0.44 eV, against a bar of 0.40 and 0.38 for predicting no change", "work of separation": "an error in a change of 1.04 J/m², against a bar of 0.45 and 0.54 for predicting no change"}}, "known_limit": "Against measurements of liquid metals on crystals with a gap, this method's works of separation did worse than predicting no change. They are those of ideal, clean faces, and can be many times the measured ones, above all on diamond, SiC and nitrides. Our DFT code often warns that a k-mesh, which is shifted off Γ, lacks the crystal's symmetry. For 107 bulk crystals with that warning, the HSE06 gaps were within 0.1 eV of VASP's. Its effect on the slabs is untested.", "warnings": ["Nothing tests how far the two crystals would react in time, or whether this interface could be grown. Other faces, endings or oxygen contents can give very different values."], "caution": "Some of these results are doubtful; see the notes after them.", "substrate": {"formula": "ZnSe", "space_group": "F-43m", "lattice_lengths_A": [5.645, 5.645, 5.645], "face": "(110)", "cells_in_the_ending": 1, "outer_planes_before_relaxing": "ZnSe, ZnSe at 2.0 Å", "on_the_relaxed_bare_face": "each element's outermost atom lies at a depth of 0.0 Å for Se and 0.6 Å for Zn", "hse06_gap_eV": 2.34, "r2scan_rvv10_gap_without_spin_orbit_coupling_eV": 1.87, "spin_orbit_coupling_included": true, "bare_ionisation_energy_eV": 6.18, "bare_electron_affinity_eV": 3.84}, "film": {"formula": "Ni3Ge", "space_group": "Pm-3m", "lattice_lengths_A": [3.523, 3.523, 3.523], "face": "(110)", "cells_in_the_ending": 1, "outer_planes_before_relaxing": "Ni₂, NiGe at 1.2 Å, Ni₂ at 2.5 Å", "on_the_relaxed_bare_face": "each element's outermost atom lies at a depth of 0.0 Å for Ni and 1.1 Å for Ge", "note": "The lattice lengths are the unstrained crystal's, and the bare levels the strained film's.", "bare_work_function_eV": 4.57}, "fit": "4 cells of Ni₃Ge(110) on 3 of ZnSe(110), with [001] along [1-1-2], in 67.6 Å² and 140 atoms; the film is strained by −1.9% and −1.9% in the plane and +1.9% along its normal", "values": {"electron_barrier_eV": 0.96, "hole_barrier_eV": 1.38, "work_of_separation_J_per_m2": 2.0, "shortest_distance_across_A": 2.27, "interface_dipole_eV": -0.23}, "standard_errors": {}, "definitions": {"electron_barrier_eV": "The substrate's conduction edge less the Fermi level.", "hole_barrier_eV": "The Fermi level less the substrate's valence edge.", "work_of_separation_J_per_m2": "The energy to part the interface into two relaxed slabs, with the film still strained.", "shortest_distance_across_A": "The shortest distance between an atom of the substrate and one of the film.", "interface_dipole_eV": "How far joining raises the film's levels against the substrate's, from where a common vacuum level puts them."}, "search": ["the learned potential PET-MAD, with D3's dispersion, relaxed 32 placings of 2 pairs of endings, and has a work of separation of 2.07 J/m² for this one", "ZnSe ends, before relaxing and in one cell of its face, in ZnSe, ZnSe at 2.0 Å", "Ni₃Ge ends, before relaxing and in one cell of its face, in Ni₂, NiGe at 1.2 Å, Ni₂ at 2.5 Å"], "other_endings": ["in the same DFT with Ni₃Ge ending in NiGe, Ni₂ at 1.2 Å, NiGe at 2.5 Å, which ranks 1.13 J/m² behind: electron barrier 0.80 eV, hole barrier 1.55 eV, dipole +0.00 eV and work of separation 0.86 J/m², with a bare work function of 4.63 eV for Ni₃Ge and Ni–Zn nearest across (its joined cell's furthest atom, of Zn, moved 1.15 Å; less sure, for the start of a reaction or of mixing)"], "bonding": "shortest distance across 2.27 Å (Ni–Se, the film's atom first); contacts within 1.17 times their covalent radii and 0.7 Å of both atoms' shortest: Ni–Se 14.8 per nm² at 2.27–2.65 Å, Ni–Zn 17.8 per nm² at 2.36–2.68 Å", "structure": {"cell_A": [[3.991, 5.645, 0.0], [-7.983, 5.645, 0.0], [0.0, 0.0, 44.8]], "symbols": "Zn Se Zn Se Zn Se Zn Se Zn Se Zn Se Zn Se Zn Se Zn Se Zn Se Zn Se Zn Se Zn Se Zn Se Zn Se Zn Se Zn Se Zn Se Zn Se Zn Se Zn Se Zn Se Zn Se Zn Se Zn Se Zn Se Zn Se Zn Se Zn Se Zn Se Ni Ge Ni Ni Ni Ge Ni Ni Ni Ge Ni Ni Ni Ge Ni Ni Ni Ge Ni Ni Ni Ge Ni Ni Ni Ge Ni Ni Ni Ge Ni Ni Ni Ge Ni Ni Ni Ge Ni Ni Ni Ge Ni Ni Ni Ge Ni Ni Ni Ge Ni Ni Ni Ge Ni Ni Ni Ge Ni Ni Ni Ge Ni Ni Ni Ge Ni Ni Ni Ge Ni Ni Ni Ge Ni Ni Ni Ge Ni Ni", "substrate_atoms": 60, "positions_from_the_learned_potential_A": [[-2.0, 8.88, 7.49], [-3.99, 4.36, 6.86], [-3.99, 5.63, 8.93], [-2.0, 7.05, 9.03], [-1.99, 8.48, 11.03], [-3.99, 9.9, 10.99], [-3.99, 5.64, 13.0], [-2.0, 7.06, 13.0], [-2.0, 8.47, 14.99], [-3.99, 9.88, 14.99], [-3.99, 5.64, 16.99], [-2.0, 7.06, 16.99], [-2.0, 8.47, 18.99], [-3.99, 9.88, 18.99], [-3.96, 5.71, 20.93], [-1.97, 7.13, 21.06], [-1.96, 8.65, 23.0], [-4.06, 9.89, 23.16], [-3.48, 4.95, 25.34], [-1.64, 7.79, 25.36], [1.99, 3.24, 7.49], [-3.99, 10.0, 6.86], [-3.99, 11.28, 8.93], [-5.99, 7.05, 9.03], [2.0, 2.83, 11.03], [0.0, 4.25, 10.99], [0.0, 0.0, 13.0], [-5.99, 7.06, 13.0], [2.0, 2.82, 14.99], [0.0, 4.23, 14.99], [0.0, 0.0, 16.99], [-5.99, 7.06, 16.99], [2.0, 2.82, 18.99], [0.0, 4.23, 18.99], [-4.01, 11.2, 21.05], [-6.01, 6.99, 20.96], [-5.9, 8.29, 23.0], [0.07, 4.09, 22.78], [2.78, 4.89, 25.41], [-5.71, 6.86, 25.08], [-2.0, 3.24, 7.49], [-0.0, 4.36, 6.86], [0.0, 5.63, 8.93], [2.0, 7.05, 9.03], [-1.99, 2.83, 11.03], [-3.99, 4.25, 10.99], [0.0, 5.64, 13.0], [-2.0, 1.41, 13.0], [-2.0, 2.82, 14.99], [-3.99, 4.23, 14.99], [0.0, 5.64, 16.99], [2.0, 7.06, 16.99], [-2.0, 2.82, 18.99], [-3.99, 4.23, 18.99], [-0.01, 5.68, 20.93], [2.01, 7.0, 20.91], [-2.01, 2.91, 22.72], [-3.92, 4.37, 22.96], [0.0, 5.37, 24.77], [1.71, 7.21, 24.7], [2.58, 4.93, 37.94], [-3.4, 9.17, 37.93], [-5.4, 4.23, 36.76], [-7.39, 5.64, 36.76], [-3.4, 9.17, 35.46], [2.59, 4.93, 35.47], [-7.39, 5.64, 34.21], [-5.4, 4.22, 34.21], [2.59, 4.93, 32.95], [-3.4, 9.16, 32.95], [-5.4, 4.22, 31.7], [-7.4, 5.63, 31.69], [-3.39, 9.16, 30.42], [2.59, 4.94, 30.44], [-7.39, 5.62, 29.18], [-5.39, 4.22, 29.19], [2.64, 4.94, 27.87], [-3.45, 9.19, 27.85], [-5.46, 4.15, 26.67], [-7.24, 5.83, 26.64], [-1.41, 7.76, 37.94], [0.59, 6.35, 37.93], [-1.41, 1.41, 36.76], [-3.4, 2.81, 36.76], [0.59, 6.34, 35.46], [-1.41, 7.75, 35.47], [-3.4, 2.81, 34.21], [-1.41, 1.4, 34.21], [-1.41, 7.75, 32.95], [0.59, 6.34, 32.95], [-1.41, 1.41, 31.7], [-3.4, 2.83, 31.67], [0.57, 6.36, 30.43], [-1.4, 7.75, 30.43], [-3.37, 2.81, 29.11], [-1.41, 1.38, 29.19], [-1.45, 7.75, 27.99], [0.6, 6.33, 27.89], [-1.33, 1.45, 26.75], [-3.49, 2.68, 26.47], [0.59, 2.11, 37.94], [-5.4, 6.35, 37.93], [-3.41, 7.05, 36.76], [-5.4, 8.46, 36.76], [-5.4, 6.34, 35.46], [0.59, 2.11, 35.47], [-5.4, 8.46, 34.21], [-3.4, 7.05, 34.21], [0.59, 2.11, 32.95], [-5.4, 6.34, 32.95], [-3.4, 7.05, 31.69], [-5.39, 8.47, 31.7], [-5.4, 6.35, 30.46], [0.59, 2.11, 30.46], [-5.38, 8.48, 29.21], [-3.42, 7.04, 29.17], [0.57, 2.15, 28.04], [-5.38, 6.33, 28.01], [-3.51, 7.08, 26.59], [-5.51, 8.45, 26.7], [-3.4, 4.93, 37.94], [-1.41, 3.52, 37.93], [0.58, 4.23, 36.76], [-1.4, 5.64, 36.76], [-1.41, 3.52, 35.46], [-3.4, 4.93, 35.47], [-1.4, 5.64, 34.21], [0.59, 4.22, 34.21], [-3.4, 4.93, 32.95], [-1.41, 3.52, 32.95], [0.58, 4.23, 31.7], [-1.41, 5.63, 31.68], [-1.4, 3.51, 30.39], [-3.4, 4.92, 30.41], [-1.42, 5.6, 29.15], [0.62, 4.26, 29.23], [-3.43, 4.9, 27.82], [-1.44, 3.56, 27.76], [0.58, 4.25, 26.78], [-1.45, 5.74, 26.61]], "relaxed_positions_A": [[-2.0, 8.88, 7.49], [-3.99, 4.36, 6.86], [-3.99, 5.63, 8.93], [-2.0, 7.05, 9.03], [-1.99, 8.48, 11.03], [-3.99, 9.9, 10.99], [-3.99, 5.64, 13.0], [-2.0, 7.06, 13.0], [-2.0, 8.47, 14.99], [-3.99, 9.88, 14.99], [-3.99, 5.64, 16.99], [-2.0, 7.06, 16.99], [-2.0, 8.47, 18.99], [-3.99, 9.88, 18.99], [-3.94, 5.72, 20.93], [-1.95, 7.14, 21.05], [-1.93, 8.67, 22.99], [-4.04, 9.9, 23.16], [-3.4, 4.9, 25.34], [-1.68, 7.82, 25.36], [1.99, 3.24, 7.49], [-3.99, 10.0, 6.86], [-3.99, 11.28, 8.93], [-5.99, 7.05, 9.03], [2.0, 2.83, 11.03], [0.0, 4.25, 10.99], [0.0, 0.0, 13.0], [-5.99, 7.06, 13.0], [2.0, 2.82, 14.99], [0.0, 4.23, 14.99], [0.0, 0.0, 16.99], [-5.99, 7.06, 16.99], [2.0, 2.82, 18.99], [0.0, 4.23, 18.99], [-4.0, 11.18, 21.07], [-6.0, 6.98, 20.95], [-5.84, 8.25, 23.02], [0.12, 4.06, 22.76], [2.76, 4.88, 25.44], [-5.63, 6.79, 25.11], [-2.0, 3.24, 7.49], [-0.0, 4.36, 6.86], [0.0, 5.63, 8.93], [2.0, 7.05, 9.03], [-1.99, 2.83, 11.03], [-3.99, 4.25, 10.99], [0.0, 5.64, 13.0], [-2.0, 1.41, 13.0], [-2.0, 2.82, 14.99], [-3.99, 4.23, 14.99], [0.0, 5.64, 16.99], [2.0, 7.06, 16.99], [-2.0, 2.82, 18.99], [-3.99, 4.23, 18.99], [0.0, 5.67, 20.94], [2.02, 6.99, 20.89], [-1.96, 2.89, 22.72], [-3.87, 4.37, 22.94], [-0.02, 5.3, 24.78], [1.65, 7.23, 24.72], [2.57, 4.95, 37.99], [-3.42, 9.18, 37.98], [-5.42, 4.25, 36.81], [-7.4, 5.65, 36.81], [-3.42, 9.18, 35.51], [2.57, 4.95, 35.52], [-7.41, 5.65, 34.26], [-5.41, 4.24, 34.26], [2.57, 4.95, 33.0], [-3.42, 9.18, 33.0], [-5.41, 4.24, 31.73], [-7.41, 5.65, 31.74], [-3.4, 9.17, 30.46], [2.57, 4.96, 30.48], [-7.42, 5.62, 29.22], [-5.41, 4.25, 29.2], [2.63, 4.95, 27.88], [-3.47, 9.22, 27.83], [-5.48, 4.2, 26.65], [-7.26, 5.88, 26.67], [-1.42, 7.77, 37.99], [0.57, 6.36, 37.98], [-1.42, 1.42, 36.81], [-3.41, 2.83, 36.81], [0.58, 6.36, 35.51], [-1.42, 7.77, 35.52], [-3.41, 2.83, 34.26], [-1.42, 1.42, 34.26], [-1.42, 7.77, 33.0], [0.58, 6.36, 33.0], [-1.42, 1.43, 31.73], [-3.41, 2.84, 31.71], [0.55, 6.37, 30.47], [-1.42, 7.77, 30.46], [-3.4, 2.82, 29.12], [-1.45, 1.39, 29.22], [-1.48, 7.8, 28.01], [0.58, 6.33, 27.9], [-1.37, 1.49, 26.77], [-3.56, 2.66, 26.47], [0.58, 2.13, 37.99], [-5.41, 6.36, 37.98], [-3.42, 7.07, 36.81], [-5.41, 8.47, 36.81], [-5.41, 6.36, 35.51], [0.58, 2.12, 35.52], [-5.41, 8.47, 34.26], [-3.42, 7.06, 34.26], [0.58, 2.12, 33.0], [-5.41, 6.36, 33.0], [-3.41, 7.06, 31.72], [-5.41, 8.48, 31.75], [-5.42, 6.36, 30.49], [0.57, 2.13, 30.49], [-5.39, 8.5, 29.24], [-3.43, 7.06, 29.18], [0.53, 2.16, 28.09], [-5.41, 6.36, 28.05], [-3.54, 7.08, 26.59], [-5.56, 8.43, 26.73], [-3.42, 4.95, 37.99], [-1.42, 3.54, 37.98], [0.57, 4.25, 36.81], [-1.42, 5.65, 36.81], [-1.42, 3.54, 35.51], [-3.42, 4.95, 35.52], [-1.42, 5.65, 34.26], [0.58, 4.24, 34.26], [-3.42, 4.95, 33.0], [-1.42, 3.53, 33.0], [0.56, 4.24, 31.75], [-1.43, 5.64, 31.71], [-1.42, 3.53, 30.41], [-3.41, 4.94, 30.42], [-1.42, 5.64, 29.16], [0.61, 4.28, 29.26], [-3.44, 4.91, 27.82], [-1.47, 3.59, 27.78], [0.55, 4.25, 26.81], [-1.46, 5.79, 26.6]], "largest_force_eV_per_A": 0.032}, "notes_on_the_results": {"warnings": ["The joined cell has rearranged, moving an atom of Zn in ZnSe by 1.5 Å, and another search could end elsewhere."]}, "run_times": ["structure search with the learned potential PET-MAD and D3 (140 atoms): 214 s on 16 vCPUs (Intel Xeon).", "r²SCAN+rVV10 potentials and edges of a bulk crystal in our DFT code (2 atoms): 5 s on 16 vCPUs (Intel Xeon).", "HSE06 band edges of a bulk crystal in our DFT code (2 atoms): 6 s on 16 vCPUs (AMD EPYC).", "r²SCAN+rVV10 relaxation of a slab in our DFT code, 5 runs (60 to 140 atoms): 68 to 611 s each on 16 vCPUs (Intel Xeon).", "r²SCAN+rVV10 single point of a slab in our DFT code, 2 runs (140 atoms): 298 to 518 s each on 60 vCPUs (AMD EPYC, Intel Xeon).", "r²SCAN+rVV10 single point of a slab in our DFT code, 3 runs (60 to 80 atoms): 187 to 216 s each on 16 vCPUs (Intel Xeon)."]}